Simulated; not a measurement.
{"property": "segregation of a dopant, solute or vacancy to a planar fault", "host": "InP", "host_structure": "zinc-blende", "fault": "antiphase boundary on (1 1 0)", "guest": "Mg on a site of In, at a charge of −1", "series": ["Guests on sites of In at the antiphase boundary on (1 1 0) in zinc-blende InP"], "definition": "A segregation energy is that of the cell with the guest at a site, less that with it at the reference, 7.3 Å from the fault's middle. A negative one means that the fault binds the guest. The two elements change places across the boundary, so that as built like atoms bond, as many of each. As the clean fault relaxed, its two sides moved 0.7 Å sideways from the ideal structure's. The cell has a uniform background of opposite charge, and no free carriers. The record is for this charge alone, which needn't be the stable one.", "method": "r²SCAN, with plane waves and PAW, in a fixed periodic cell of 192 sites, in which the faults lie 17 Å apart and the guest 11.8 Å from its images. The learned potential PET-MAD, which knows no charge, relaxed 16 starts, with the guest or its neighbours pushed off each site. r²SCAN relaxed every atom, from each ideal site, shaken and without symmetry. The plane waves faded out smoothly about a cutoff of 360 eV, with Gaussian smearing of 0.01 eV, and energies are taken to zero width. The k-mesh was 2×2×1, shifted off Γ. The DFT code's search for lower electronic states ran on each final structure, and included magnetic ones. HSE06 and PBEsol repeated the main sites as single points on r²SCAN's structures, at 300 and 300 eV. The structures were scaled by 0.995 for PBEsol, which brings the pure host to that functional's own volume. There is no spin–orbit coupling, and no vibration or temperature. Neighbours are listed out to 3.12 Å, or to 1.22 times the nearest one's distance if that is more.", "known_errors": "No segregation energy has been checked against a measurement. Wider or longer cells moved ten guests' energies by 0.003 eV (3%) on average, and at most by 0.019. A search with about three times the starts, and harder shakes, changed one of 32 cases drawn at random by over 0.01 eV: an interstitial H, by 0.08. None of those guests had a lone pair.", "doubts": ["Some of these results are doubtful; see the notes after them."], "segregation_energy_on_the_site_nearest_the_fault's_middle_eV": {"r2SCAN": 0.485, "HSE06": 0.481, "PBEsol": 0.415}, "agreement": "The methods agree on the sign. They span 0.07, or 15% of their mean size.", "lowest_site_near_the_fault": {"height_ang": -3.08, "segregation_energy_eV": {"r2SCAN": -0.062, "HSE06": -0.067, "PBEsol": -0.067}}, "sites": [{"height_ang": -1.02, "segregation_energy_eV": {"r2SCAN": 0.485, "HSE06": 0.481, "PBEsol": 0.415}, "r2SCAN": {"without_the_guest": {"neighbours_ang": "1 P at 2.552, 2 P at 2.594, 1 In at 2.752", "bader_charge_e": 0.67}, "neighbours_ang": "1 P at 2.497, 2 P at 2.529, 1 In at 2.748", "move_off_the_site_ang": 0.2, "bader_charge_e": 1.58, "gap_on_a_mesh_that_misses_the_band_edges_eV": 1.27}}, {"height_ang": -3.08, "segregation_energy_eV": {"r2SCAN": -0.062, "HSE06": -0.067, "PBEsol": -0.067}, "r2SCAN": {"without_the_guest": {"neighbours_ang": "2 P at 2.554, 1 P at 2.573, 1 P at 2.616", "bader_charge_e": 0.97}, "neighbours_ang": "2 P at 2.520, 1 P at 2.545, 1 P at 2.589", "move_off_the_site_ang": 0.01, "bader_charge_e": 1.62, "gap_on_a_mesh_that_misses_the_band_edges_eV": 1.39}}, {"height_ang": -5.27, "segregation_energy_eV": {"r2SCAN": 0.027}, "r2SCAN": {"without_the_guest": {"neighbours_ang": "1 P at 2.545, 1 P at 2.551, 2 P at 2.558", "bader_charge_e": 0.97}, "neighbours_ang": "1 P at 2.513, 3 P at 2.522", "move_off_the_site_ang": 0.01, "bader_charge_e": 1.62, "gap_on_a_mesh_that_misses_the_band_edges_eV": 1.45}}, {"height_ang": -7.27, "role": "the reference", "stands_at_eV": 0.0, "r2SCAN": {"without_the_guest": {"neighbours_ang": "3 P at 2.559, 1 P at 2.564", "bader_charge_e": 0.97}, "neighbours_ang": "2 P at 2.525, 1 P at 2.531, 1 P at 2.537", "move_off_the_site_ang": 0.01, "bader_charge_e": 1.62, "gap_on_a_mesh_that_misses_the_band_edges_eV": 1.51}}], "clean_fault_r2SCAN": {"energy_mJ_per_m2": 469, "expansion_along_the_normal_ang": 0.007, "volume_for_each_site_ang3": 25.77}, "perfect_crystal_r2SCAN": {"space_group": "F-43m (216)", "unstrained_cell_to_which_the_indices_refer": {"a_ang": 5.907, "b_ang": 5.907, "c_ang": 5.907, "alpha": 90.0, "beta": 90.0, "gamma": 90.0}, "bulk_modulus_at_fixed_shape_and_sites_GPa": 68, "unstrained_gap_eV": 1.03}, "structures_r2SCAN": {"about": "The atoms are those nearest the guest, in Å from it, with z along the fault's normal.", "cell_ang": [[0.0, 11.814, 0.0], [-12.53, 0.0, 0.0], [0.0, 0.0, 33.429]], "at_a_height_of_-1.02_ang": ["Mg 0.000 0.000 0.000", "P -0.001 -1.459 -2.026", "P 2.096 1.404 0.167", "P -2.097 1.404 0.167", "In 0.001 -1.903 1.981", "P 2.099 2.387 2.152", "P -2.100 2.387 2.152", "In 2.062 -2.924 -1.910", "In -2.063 -2.924 -1.910", "In 0.000 -0.026 -4.100", "In 2.105 2.972 -1.894", "In -2.105 2.971 -1.894", "In 4.160 -0.128 0.147", "In -4.161 -0.128 0.147", "P -0.001 -0.705 4.304", "In -0.001 3.906 2.171", "P -2.068 -3.532 2.155", "P 2.069 -3.533 2.156"], "at_the_reference": ["Mg 0.000 0.000 0.000", "P -2.057 1.461 -0.086", "P 2.057 1.461 -0.086", "P 0.000 -1.462 -2.066", "P 0.000 -1.457 2.077", "In -2.058 -2.930 1.997", "In 2.058 -2.930 1.997", "In -2.094 2.949 1.954", "In 2.095 2.949 1.954", "In 0.000 -0.020 -4.137", "In 4.149 0.037 -0.011", "In -4.148 0.037 -0.011", "In 0.000 0.003 4.152", "In -2.056 -2.935 -2.178", "In 2.057 -2.935 -2.178", "In -2.097 2.947 -2.136", "In 2.097 2.948 -2.136"]}, "notes_on_the_results": {"doubts": ["The two farthest sites differ by 0.027 eV, or 6% of the largest energy near the fault, so the reference is that uncertain."]}, "run_times": ["r²SCAN relaxation of the perfect crystal, in the DFT code (2 atoms): 7 s on 8 vCPUs (AMD EPYC).", "a search of a boundary's structures on the learned potential PET-MAD (32 atoms): 33 s on 16 vCPUs (Intel Xeon).", "r²SCAN relaxation of a fault, with single points of it and of the perfect crystal, in the DFT code (32 atoms): 157 s on 16 vCPUs (AMD EPYC).", "a search of a guest's sites and forms on the learned potential PET-MAD (192 atoms): 78 s on 16 vCPUs (AMD EPYC).", "r²SCAN runs of the wide cell without a guest, in the DFT code, 2 runs (192 atoms): 28 to 101 s each on 16 vCPUs (AMD EPYC, Intel Xeon).", "r²SCAN relaxation and single point of a guest at one site, in the DFT code, 4 runs (192 atoms): 275 to 455 s each on 16 vCPUs (AMD EPYC, Intel Xeon).", "HSE06 single points on r²SCAN's structures, in the DFT code (192 atoms): 1,461 s on 32 vCPUs (Intel Xeon).", "PBEsol search for the perfect crystal's volume, in the DFT code (2 atoms): 4 s on 8 vCPUs (AMD EPYC).", "PBEsol single points on r²SCAN's structures, in the DFT code, 3 runs (192 atoms): 252 to 395 s each on 16 vCPUs (Intel Xeon)."]}